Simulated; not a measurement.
{"material": "Pnma NiSi(001) on P4₂/nmc HfO₂(001)", "family": "metals on semiconductors and insulators", "design": {"substrate": "HfO2 P4_2/nmc", "film": "NiSi", "fit": 1}, "method": "One abrupt interface between two stoichiometric slabs in vacuum, at 0 K, with the film strained to the substrate. Indices are on the axes of each space group's standard setting. Each crystal was relaxed beforehand in r²SCAN+rVV10 in VASP. The learned potential PET-MAD ranked its faces and endings, and with D3 chose the arrangement, and but for magnetic metals and some other magnets set the film's thinning and inner displacements and each slab's far face, which DFT holds as they are. r²SCAN+rVV10 in our DFT code (PAW, 480 eV, dipole correction) relaxed up to 6 Å on each side of the interface, and the same atoms of each slab alone, for up to three pairs of endings. The values are those of the pair with the highest work of separation less the cost of its two cuts, which is the potential's less what the bare slabs gain in DFT. Band edges are those of the unstrained bulk crystals in HSE06, plus any spin–orbit shift from r²SCAN in VASP, lined up by the atoms' potentials in each slab's middle, and followed to the interface along any field there.", "check_against_measurements": {"summary": "The barriers were compared with published measurements on 249 pairs, whatever face was measured and with a pair's two barriers related by its measured gap, and were 0.45 eV off for electrons and 0.53 for holes (root mean square), with the largest misses on wide gaps. Their differences between two substrates under one metal beat predicting none, though for electrons only narrowly without the gaps of over 5 eV, but those between two metals on one substrate didn't: they were 0.44 eV off against 0.38, though 70% of those measured at 0.2 eV or more had the right sign. The works were compared with those of 62 pairs, mostly from liquid drops on ceramics or glass and then raised by 28% (the median by which the solid metals' calculated surface energies exceed their liquids' measured surface tensions), and were 0.76 J/m² too high on average, most of all on nitrides, SiC and diamond, and their differences were worse than predicting none (1.04 against 0.54 J/m²). The dipole is unchecked. Where two metals' barriers were calculated to differ by 0.65 eV or more, the measured difference was typically a third of that, so a ranking of metals is the calculation's, and may not hold in real contacts. The 25 electron barriers that were calculated at 0.6 eV or less, with 1.5 eV or more for holes, were 0.5 eV too low on average. About a fifth of the library was added after this comparison: most of its magnets, ordered alloys and semimetals, every crystal of over 24 atoms, and those with Pr, Nd or a noble gas. Eleven electron barriers with those metals, seven of them Cr's, were then 0.77 eV off, or 0.43 without Cr on BN, which was 2.2 eV too low. Three more were stopped unfinished.", "properties": {"electron barrier": {"bar": "missed, with an error in a change of substrate of 0.63 eV, against a bar of 0.40 and 1.31 for predicting no change", "least_change_taken_as_resolved": "0.65 eV"}, "hole barrier": {"bar": "missed, with an error in a change of substrate of 0.80 eV, against a bar of 0.40 and 1.71 for predicting no change", "least_change_taken_as_resolved": "0.8 eV"}}, "failed": {"a barrier's change between two metals on one substrate": "an error of 0.44 eV, against a bar of 0.40 and 0.38 for predicting no change", "work of separation": "an error in a change of 1.04 J/m², against a bar of 0.45 and 0.54 for predicting no change"}}, "known_limit": "Against measurements of liquid metals on crystals with a gap, this method's works of separation did worse than predicting no change. They are those of ideal, clean faces, and can be many times the measured ones, above all on diamond, SiC and nitrides.", "warnings": ["Nothing tests how far the two crystals would react in time, or whether this interface could be grown. Other faces, endings or oxygen contents can give very different values."], "substrate": {"formula": "HfO2", "space_group": "P4_2/nmc", "lattice_lengths_A": [3.564, 3.564, 5.152], "face": "(001)", "cells_in_the_ending": 1, "outer_planes_before_relaxing": "O, Hf at 1.0 Å, O at 2.1 Å, O at 2.6 Å", "on_the_relaxed_bare_face": "each element's outermost atom lies at a depth of 0.0 Å for O and 0.9 Å for Hf", "hse06_gap_eV": 6.3, "r2scan_rvv10_gap_without_spin_orbit_coupling_eV": 5.16, "spin_orbit_coupling_included": true, "bare_ionisation_energy_eV": 9.07, "bare_electron_affinity_eV": 2.77}, "film": {"formula": "NiSi", "space_group": "Pnma", "lattice_lengths_A": [5.109, 3.329, 5.567], "face": "(001)", "cells_in_the_ending": 1, "outer_planes_before_relaxing": "Si, Ni at 0.6 Å, Ni at 1.3 Å, Si at 1.9 Å", "on_the_relaxed_bare_face": "each element's outermost atom lies at a depth of 0.0 Å for Si and 0.7 Å for Ni", "note": "The lattice lengths are the unstrained crystal's, and the bare levels the strained film's.", "bare_work_function_eV": 4.52}, "fit": "3 cells of NiSi(001) on 4 of HfO₂(001), with [100] along [110], in 50.8 Å² and 144 atoms; the film is strained by +1.0% and −1.3% in the plane and +0.1% along its normal", "values": {"electron_barrier_eV": 2.05, "hole_barrier_eV": 4.26, "work_of_separation_J_per_m2": 1.66, "shortest_distance_across_A": 1.7, "interface_dipole_eV": -0.3}, "standard_errors": {}, "definitions": {"electron_barrier_eV": "The substrate's conduction edge less the Fermi level.", "hole_barrier_eV": "The Fermi level less the substrate's valence edge.", "work_of_separation_J_per_m2": "The energy to part the interface into two relaxed slabs, with the film still strained.", "shortest_distance_across_A": "The shortest distance between an atom of the substrate and one of the film.", "interface_dipole_eV": "How far joining raises the film's levels against the substrate's, from where a common vacuum level puts them."}, "search": ["the learned potential PET-MAD, with D3's dispersion, relaxed 32 placings, and has a work of separation of 1.66 J/m² for this one", "HfO₂ ends, before relaxing and in one cell of its face, in O, Hf at 1.0 Å, O at 2.1 Å, O at 2.6 Å", "NiSi ends, before relaxing and in one cell of its face, in Si, Ni at 0.6 Å, Ni at 1.3 Å, Si at 1.9 Å"], "other_endings": [], "bonding": "shortest distance across 1.70 Å (Si–O, the film's atom first); contacts within 1.17 times their covalent radii and 0.7 Å of both atoms' shortest: Si–O 3.9 per nm² at 1.70 Å, Ni–O 3.9 per nm² at 2.01–2.11 Å, Si–Hf 3.9 per nm² at 2.76–2.93 Å, Ni–Hf 5.9 per nm² at 2.92–3.49 Å", "structure": {"cell_A": [[3.564, 3.564, 0.0], [-7.128, 7.128, 0.0], [0.0, 0.0, 44.8]], "symbols": "O Hf O O Hf O O Hf O O Hf O O Hf O O Hf O O Hf O O Hf O O Hf O O Hf O O Hf O O Hf O O Hf O O Hf O O Hf O O Hf O O Hf O O Hf O O Hf O O Hf O O Hf O O Hf O O Hf O O Hf O O Hf O O Hf O O Hf O O Hf O Si Ni Ni Si Si Ni Ni Si Si Ni Ni Si Si Ni Ni Si Si Ni Ni Si Si Ni Ni Si Si Ni Ni Si Si Ni Ni Si Si Ni Ni Si Si Ni Ni Si Si Ni Ni Si Si Ni Ni Si Si Ni Ni Si Si Ni Ni Si Si Ni Ni Si", "substrate_atoms": 84, "positions_from_the_learned_potential_A": [[-1.81, 3.57, 6.6], [-1.8, 5.35, 7.54], [-3.59, 5.36, 8.48], [-1.8, 3.57, 9.21], [-0.02, 7.13, 10.18], [-3.57, 5.35, 11.18], [-1.78, 3.56, 11.78], [-1.78, 5.35, 12.79], [-3.56, 5.35, 13.83], [-1.78, 3.56, 14.33], [-3.56, 3.56, 15.37], [-3.56, 5.35, 16.41], [-1.78, 3.56, 16.91], [-1.78, 5.35, 17.95], [-3.54, 5.45, 18.98], [-1.67, 3.76, 19.49], [-3.47, 3.67, 20.42], [-3.44, 5.41, 21.53], [-1.82, 3.54, 22.06], [-1.86, 5.47, 22.94], [-3.38, 4.77, 24.15], [-1.81, 7.14, 6.6], [-1.8, 8.92, 7.54], [-3.59, 8.92, 8.48], [-1.8, 7.14, 9.21], [-3.59, 7.13, 10.18], [-3.57, 8.91, 11.18], [-1.78, 7.13, 11.78], [-5.35, 5.35, 12.79], [-3.56, 8.91, 13.83], [-1.78, 7.13, 14.33], [-3.56, 7.13, 15.37], [-3.56, 8.91, 16.41], [-1.78, 7.13, 16.91], [-5.35, 5.35, 17.95], [-3.61, 8.98, 19.0], [-1.82, 7.36, 19.69], [-3.61, 7.16, 20.57], [-4.23, 8.87, 21.5], [-2.17, 7.42, 22.55], [-2.16, 8.97, 23.85], [-4.05, 9.53, 24.16], [-5.37, 7.14, 6.6], [1.76, 1.79, 7.54], [-0.02, 1.79, 8.48], [-5.37, 7.14, 9.21], [3.54, 3.56, 10.18], [-0.0, 1.78, 11.18], [-5.34, 7.13, 11.78], [1.78, 1.78, 12.79], [0.0, 1.78, 13.83], [-5.35, 7.13, 14.33], [0.0, 0.0, 15.37], [0.0, 1.78, 16.41], [-5.35, 7.13, 16.91], [1.78, 1.78, 17.95], [0.02, 1.86, 19.05], [-5.38, 7.11, 19.56], [-3.59, 10.57, 20.54], [-0.18, 1.61, 21.63], [-5.68, 6.82, 22.33], [1.51, 1.61, 23.1], [-0.37, 2.01, 24.16], [1.76, 3.57, 6.6], [1.76, 5.35, 7.54], [-0.02, 5.36, 8.48], [1.76, 3.57, 9.21], [-0.02, 3.56, 10.18], [-0.0, 5.35, 11.18], [1.78, 3.56, 11.78], [1.78, 5.35, 12.79], [-0.0, 5.35, 13.83], [1.78, 3.56, 14.33], [0.0, 3.56, 15.37], [-0.0, 5.35, 16.41], [1.78, 3.56, 16.91], [1.78, 5.35, 17.95], [0.02, 5.69, 18.92], [1.72, 3.74, 19.61], [-0.03, 3.43, 20.63], [-0.22, 5.49, 21.52], [1.28, 3.55, 22.34], [1.47, 5.37, 23.05], [-0.19, 5.32, 24.13], [1.66, 4.41, 38.2], [0.31, 0.69, 37.81], [2.13, 2.5, 37.15], [-0.14, 2.61, 36.69], [3.32, 3.69, 35.64], [1.03, 3.78, 35.1], [-0.74, 2.01, 34.45], [1.56, 1.93, 33.86], [1.64, 4.4, 32.93], [0.38, 0.76, 32.34], [2.16, 2.54, 31.67], [-0.14, 2.62, 31.08], [3.32, 3.73, 30.15], [1.03, 3.79, 29.49], [-0.74, 1.99, 28.87], [1.56, 1.94, 28.27], [1.68, 4.43, 27.19], [0.52, 0.61, 26.84], [2.14, 2.5, 26.06], [-0.16, 2.51, 25.77], [-0.72, 6.78, 38.2], [-2.06, 3.07, 37.81], [-0.25, 4.88, 37.15], [-2.52, 4.99, 36.69], [0.94, 6.07, 35.64], [-1.35, 6.16, 35.1], [-3.12, 4.39, 34.45], [-0.82, 4.31, 33.86], [-0.73, 6.77, 32.93], [-1.99, 3.13, 32.34], [-0.21, 4.92, 31.67], [-2.51, 4.99, 31.08], [0.98, 6.07, 30.14], [-1.31, 6.15, 29.57], [-3.12, 4.38, 28.93], [-0.82, 4.31, 28.28], [-0.69, 6.82, 27.36], [-2.03, 3.11, 26.84], [-0.41, 4.93, 26.08], [-2.82, 4.91, 25.75], [-3.1, 9.16, 38.2], [-4.44, 5.44, 37.81], [-2.62, 7.26, 37.15], [-4.89, 7.36, 36.69], [-1.43, 8.45, 35.64], [-3.72, 8.53, 35.1], [-5.49, 6.76, 34.45], [-3.2, 6.69, 33.86], [-3.11, 9.15, 32.93], [-4.37, 5.51, 32.34], [-2.59, 7.29, 31.67], [-4.89, 7.37, 31.08], [-1.43, 8.46, 30.14], [-3.74, 8.56, 29.57], [-5.53, 6.76, 28.95], [-3.22, 6.66, 28.41], [-3.18, 9.07, 27.36], [-4.56, 5.6, 26.92], [-2.57, 7.16, 26.23], [-4.68, 7.39, 25.53]], "relaxed_positions_A": [[-1.81, 3.57, 6.6], [-1.8, 5.35, 7.54], [-3.59, 5.36, 8.48], [-1.8, 3.57, 9.21], [-0.02, 7.13, 10.18], [-3.57, 5.35, 11.18], [-1.78, 3.56, 11.78], [-1.78, 5.35, 12.79], [-3.56, 5.35, 13.83], [-1.78, 3.56, 14.33], [-3.56, 3.56, 15.37], [-3.56, 5.35, 16.41], [-1.78, 3.56, 16.91], [-1.78, 5.35, 17.95], [-3.55, 5.41, 18.96], [-1.71, 3.7, 19.46], [-3.48, 3.64, 20.45], [-3.46, 5.37, 21.51], [-1.82, 3.54, 22.05], [-1.89, 5.46, 22.99], [-3.44, 4.56, 24.06], [-1.81, 7.14, 6.6], [-1.8, 8.92, 7.54], [-3.59, 8.92, 8.48], [-1.8, 7.14, 9.21], [-3.59, 7.13, 10.18], [-3.57, 8.91, 11.18], [-1.78, 7.13, 11.78], [-5.35, 5.35, 12.79], [-3.56, 8.91, 13.83], [-1.78, 7.13, 14.33], [-3.56, 7.13, 15.37], [-3.56, 8.91, 16.41], [-1.78, 7.13, 16.91], [-5.35, 5.35, 17.95], [-3.61, 8.9, 18.98], [-1.79, 7.27, 19.59], [-3.57, 7.1, 20.54], [-4.28, 8.76, 21.45], [-2.11, 7.38, 22.38], [-2.15, 8.83, 23.85], [-4.08, 9.37, 24.12], [-5.37, 7.14, 6.6], [1.76, 1.79, 7.54], [-0.02, 1.79, 8.48], [-5.37, 7.14, 9.21], [3.54, 3.56, 10.18], [-0.0, 1.78, 11.18], [-5.34, 7.13, 11.78], [1.78, 1.78, 12.79], [0.0, 1.78, 13.83], [-5.35, 7.13, 14.33], [0.0, 0.0, 15.37], [0.0, 1.78, 16.41], [-5.35, 7.13, 16.91], [1.78, 1.78, 17.95], [0.01, 1.85, 18.99], [-5.4, 7.03, 19.55], [-3.6, 10.49, 20.58], [-0.2, 1.6, 21.54], [-5.82, 6.74, 22.29], [1.48, 1.52, 23.04], [-0.39, 1.93, 24.1], [1.76, 3.57, 6.6], [1.76, 5.35, 7.54], [-0.02, 5.36, 8.48], [1.76, 3.57, 9.21], [-0.02, 3.56, 10.18], [-0.0, 5.35, 11.18], [1.78, 3.56, 11.78], [1.78, 5.35, 12.79], [0.0, 5.35, 13.83], [1.78, 3.56, 14.33], [0.0, 3.56, 15.37], [0.0, 5.35, 16.41], [1.78, 3.56, 16.91], [1.78, 5.35, 17.95], [0.01, 5.58, 18.92], [1.74, 3.66, 19.56], [-0.03, 3.43, 20.6], [-0.21, 5.45, 21.49], [1.35, 3.5, 22.26], [1.45, 5.33, 22.99], [-0.18, 5.15, 24.06], [1.65, 4.26, 38.15], [0.3, 0.54, 37.76], [2.12, 2.35, 37.1], [-0.15, 2.46, 36.64], [3.31, 3.54, 35.6], [1.02, 3.63, 35.06], [-0.75, 1.86, 34.4], [1.55, 1.78, 33.81], [1.63, 4.25, 32.88], [0.37, 0.61, 32.29], [2.15, 2.39, 31.62], [-0.15, 2.47, 31.03], [3.31, 3.57, 30.09], [1.02, 3.64, 29.44], [-0.74, 1.83, 28.82], [1.56, 1.79, 28.19], [1.7, 4.31, 27.09], [0.54, 0.44, 26.76], [2.12, 2.36, 26.02], [-0.17, 2.36, 25.73], [-0.73, 6.63, 38.15], [-2.07, 2.92, 37.76], [-0.26, 4.73, 37.1], [-2.53, 4.84, 36.64], [0.93, 5.92, 35.6], [-1.36, 6.01, 35.06], [-3.13, 4.24, 34.4], [-0.83, 4.16, 33.81], [-0.74, 6.62, 32.88], [-2.0, 2.98, 32.29], [-0.22, 4.77, 31.62], [-2.52, 4.84, 31.03], [0.98, 5.94, 30.07], [-1.32, 6.0, 29.52], [-3.14, 4.25, 28.87], [-0.83, 4.17, 28.21], [-0.71, 6.69, 27.29], [-2.04, 2.98, 26.78], [-0.43, 4.81, 26.03], [-2.89, 4.75, 25.65], [-3.11, 9.01, 38.15], [-4.45, 5.29, 37.76], [-2.63, 7.1, 37.1], [-4.9, 7.21, 36.64], [-1.44, 8.3, 35.6], [-3.73, 8.38, 35.06], [-5.5, 6.61, 34.4], [-3.2, 6.54, 33.81], [-3.12, 9.0, 32.88], [-4.38, 5.36, 32.29], [-2.6, 7.14, 31.62], [-4.9, 7.22, 31.03], [-1.44, 8.32, 30.08], [-3.74, 8.39, 29.51], [-5.54, 6.61, 28.89], [-3.2, 6.53, 28.28], [-3.19, 8.89, 27.27], [-4.58, 5.48, 26.84], [-2.53, 6.98, 26.07], [-4.62, 7.27, 25.41]], "largest_force_eV_per_A": 0.063}, "run_times": ["structure search with the learned potential PET-MAD and D3 (144 atoms): 409 s on 16 vCPUs (AMD EPYC).", "r²SCAN+rVV10 potentials and edges of a bulk crystal in our DFT code (6 atoms): 4 s on 16 vCPUs (AMD EPYC).", "HSE06 band edges of a bulk crystal in our DFT code (6 atoms): 7 s on 16 vCPUs (AMD EPYC).", "r²SCAN+rVV10 relaxation of a slab in our DFT code, 3 runs (60 to 144 atoms): 125 to 2,117 s each on 16 vCPUs (Intel Xeon).", "r²SCAN+rVV10 single point of a slab in our DFT code, 3 runs (60 to 144 atoms): 75 to 503 s each on 16 vCPUs (Intel Xeon)."]}